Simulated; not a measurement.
{"title": "Diffusion of Ta through ZrN, as an interstitial", "series": ["Guests in ZrN, between the sites", "Ta in conducting nitrides, between the sites"], "method": "Plane-wave PAW DFT in our DFT code, in a neutral periodic cell of the ideal crystal, of fixed size, at 0 K, with no zero-point energy or spin–orbit coupling. The learned potential PET-OMat-S 1.0 proposed starting structures, and gives none of the values. r²SCAN relaxed them with quicker settings: a 2×2×2 k-mesh, a smearing of 0.2 eV, coarser grids, larger cores for a host's late metals, and plane waves that fade out around 390 eV. r²SCAN's energies are single points at those structures, on a 6×6×6 mesh (interpolated from a coarser one) with that cutoff at 510 eV and a search for lower electronic and magnetic states, and are extrapolated from a smearing of 0.1 eV to none. PBEsol, RPBE and optB86b-vdW gave single points on the coarse mesh, with spin only where r²SCAN has moments and with those structures stretched to each one's own lattice, and take r²SCAN's correction for the mesh. Tantalum has 13 valence electrons.", "search": "The potential found 8 forms and tried 44 paths between them. r²SCAN then made 10 relaxations, screened the saddles that could matter by single points, and made 4 climbing-image elastic bands, from bent starts. No saddle's vibrations were calculated. The search lets the guest push out a host atom that stays near, but adds no other defect to the ideal crystal. This is diffusion through the perfect lattice, while in a real film grain boundaries are often much faster.", "definitions": "The migration barrier is the highest saddle of the lowest path found on which the guest can travel without end, over the defect's lowest form. The highest saddle over the guest's own element is the solution energy plus the barrier. The guest comes from body-centred cubic Ta. A relaxation volume is by how much the defect would swell a free crystal, and directions are on the conventional cell's three axes.", "known_errors": "Interstitials' barriers in compounds haven't been checked against measurements. In tests, a final mesh 1.6 times as dense moved 9 barriers by 0.01 eV on average (0.4% of their size, and 0.03 eV at most), and 21 vacancies' formation energies by 0.03 eV on average (1.4% of their size, and 0.13 eV at most). Cells of twice the size moved 14 barriers by 0.09 eV on average (3.0% of their size, and 0.39 eV at most), and 12 vacancies' formation energies by 0.07 eV on average (2.3% of their size, and 0.29 eV at most). VASP in our DFT code's place moved 7 barriers by 0.01 eV on average (0.3% of their size, and 0.02 eV at most), and 4 vacancies' formation energies by 0.01 eV on average (0.3% of their size, and 0.02 eV at most). The search can miss a lower path or form. Of 53 routes that a test searched again, twice as hard and with other potentials, 4 ended with a saddle or a resting form over 0.1 eV lower, and 2 with one that much higher, by up to 23% of the barrier. ", "host": {"name": "ZrN", "structure": "rock salt", "space_group": "Fm-3m (225)", "r²SCAN lattice constants, Å": [4.586, 4.586, 4.586], "r²SCAN bulk modulus, GPa": 262, "supercell": "128 sites, at least 12.97 Å from their images", "formation energy, eV per atom": {"r²SCAN": -1.94, "PBEsol": -1.94, "RPBE": -1.54, "optB86b-vdW": -1.95}, "r²SCAN mean Bader charges, e": {"Zr": 1.98, "N": -1.98}, "r²SCAN chemical potentials, in eV from the pure elements'": {"Zr-rich (where N vacancies cost nothing)": {"Zr": -0.4, "N": -3.48}, "N-rich (where Zr vacancies cost nothing)": {"Zr": -2.62, "N": -1.26}}}, "values": {"migration barrier, eV": {"r²SCAN": 1.28, "PBEsol": 1.1, "RPBE": 1.17, "optB86b-vdW": 1.15}, "solution energy, eV": {"r²SCAN": 10.74, "PBEsol": 10.8, "RPBE": 10.32, "optB86b-vdW": 10.64}, "highest saddle over the guest's own element, eV": {"r²SCAN": 12.02, "PBEsol": 11.91, "RPBE": 11.49, "optB86b-vdW": 11.79}, "directions": "That barrier is for travel in all three dimensions.", "agreement": "r²SCAN, PBEsol, RPBE and optB86b-vdW put the migration barrier from 1.10 to 1.28 eV, a spread of 14% of r²SCAN's value."}, "rates": {"about": "Each is log₁₀ of a rate in s⁻¹, as ν exp(−E/kT) with that functional's energy. ν is 4.2 THz, the frequency in a sine-shaped well of the limiting hop's r²SCAN height, length and mass. That leaves out the entropy and the number of equivalent hops, which can add two or more decades, and an error of 0.1 eV is 0.75 decades at 400 °C.", "one interstitial's passages over the highest saddle": {"100 °C": {"r²SCAN": -4.7, "PBEsol": -2.3, "RPBE": -3.2, "optB86b-vdW": -2.9}, "400 °C": {"r²SCAN": 3.0, "PBEsol": 4.4, "RPBE": 3.9, "optB86b-vdW": 4.0}, "800 °C": {"r²SCAN": 6.6, "PBEsol": 7.4, "RPBE": 7.1, "optB86b-vdW": 7.2}}}, "the lowest form, in r²SCAN": {"form": "The guest lies off the sites, 1.14 Å from the nearest. Empty or shared site: Zr (1.1 Å from the guest). An atom of Zr (2.3 Å from the guest) lies off the sites, 2.09 Å from an atom of N.", "guest's nearest atoms' distances, Å": {"N": [2.03, 2.04, 2.04], "Zr": [2.3, 2.64]}, "guest's Bader charge, e": 0.8, "guest's Bader volume, Å³": 14.0, "guest's moment, μB": 0.0, "relaxation volume, Å³": 27.7, "atoms around the guest (x y z from it, Å)": "N -1.87 0.58 0.57; N 0.58 -1.87 0.57; N 0.58 0.57 -1.87; Zr 1.33 1.32 1.32; Zr -1.81 -1.81 0.66; Zr -1.81 0.66 -1.81; Zr 0.66 -1.81 -1.81; N -1.72 -1.72 -1.72; Zr -1.57 0.65 2.89; Zr -1.57 2.89 0.65; Zr 0.65 -1.57 2.89; Zr 0.65 2.89 -1.58; Zr 2.89 -1.58 0.65; Zr 2.89 0.65 -1.58; N 0.72 0.72 3.23; N 0.72 3.23 0.72; N 3.23 0.72 0.72"}, "the highest saddle, in r²SCAN": {"on a hop in which": "the guest moves 1.39 Å", "guest's nearest atoms' distances, Å": {"N": [1.89, 2.15, 2.17, 2.21], "Zr": [2.4, 2.44, 2.46]}, "guest's Bader charge, e": 1.2, "guest's Bader volume, Å³": 12.1, "guest's moment, μB": 0.0, "relaxation volume, Å³": 27.3, "atoms around the guest (x y z from it, Å)": "N 0.96 -1.22 -1.08; N 0.74 1.37 1.48; N -1.50 1.35 -0.79; N -1.46 -0.88 1.41; Zr 1.09 1.80 -1.17; Zr 1.03 -1.22 1.84; Zr -1.86 -1.20 -1.08; Zr -1.64 1.48 1.58; Zr 3.13 -0.93 -0.85; Zr 0.81 -0.95 -3.22"}, "path": {"about": "Energies here are r²SCAN's with the quicker settings, over form A, which is the lowest with the final ones. These hops can be repeated without end, and each round advances the guest by 1.62 Å along [1 -1 0] on average.", "forms": {"A": {"energy, eV": 0.0, "form": "The guest lies off the sites, 1.14 Å from the nearest. Empty or shared site: Zr (1.1 Å from the guest). An atom of Zr (2.3 Å from the guest) lies off the sites, 2.09 Å from an atom of N."}}, "hops": [{"from": "A", "to": "A", "in which": "an atom of Zr moves 1.34 Å and the guest moves 1.31 Å", "top, eV": 1.17}, {"from": "A", "to": "A", "in which": "the guest moves 1.39 Å", "top, eV": 1.19}]}, "run_times": ["r²SCAN relaxation of the perfect supercell, in our DFT code (128 atoms): 57 s on 16 vCPUs (AMD EPYC).", "r²SCAN single points at the full cutoff, on the fine mesh with a search for lower electronic states, and on the coarse mesh, in our DFT code, 4 runs (128 to 129 atoms): 1,172 to 2,477 s each on 16 vCPUs (AMD EPYC, Intel Xeon).", "single points in PBEsol, RPBE, optB86b-vdW, in our DFT code, 2 runs (128 to 129 atoms): 121 to 390 s each on 8 vCPUs (AMD EPYC).", "relaxations of a reference crystal or molecule in each functional, in our DFT code, 8 runs (1 to 2 atoms): 5 to 15 s each on 8 vCPUs (AMD EPYC).", "a search for forms and paths with the learned potential PET-OMat-S 1.0, which only proposes structures (129 atoms): 407 s on 8 vCPUs (AMD EPYC).", "a stretch of the search for the lowest path, which is many r²SCAN relaxations and elastic bands, in our DFT code, 2 runs (129 atoms): 385 to 3,379 s each on 16 vCPUs (AMD EPYC)."]}